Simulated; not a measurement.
{"formula": "TlPmMo2O8", "space_group": "P4/nnc", "property": "effective masses", "method": {"name": "r²SCAN without spin–orbit coupling or phonons, as the bare bands' conductivity masses, averaged over each edge's carriers at 300 K", "program": "Our DFT code and BoltzTraP2 26.3.1", "known_error": "We have no test with 4f electrons in the core, and in our tests against HSE06 with spin–orbit coupling, r²SCAN's mean masses were 8% off for the electrons of 12 semiconductors and 13% off for the holes of nine, which were mostly too light."}, "notes": ["A carrier's mass is the harmonic mean over directions.", "The distance to the next band is the least at one k-point, among the states within 0.1 eV of the edge.", "Spin–orbit coupling on its heavy atoms can change the masses markedly.", "Real 4f levels, which are left out, can lie within the gap, and then take the place of a band edge.", "Coordinates of k are in the reciprocal axes of the conventional cell.", "The remaining notes are on the crystal's structure and ground state.", "Pm is calculated as trivalent, with its 4f electrons held in the core, so their moment and levels are left out. Its PAW file is pslibrary's, regenerated with an added f projector that was set by agreement with VASP.", "The gap in r²SCAN is usually too narrow, but the 4f levels that are left out, above all Pr's and Tb's, can really lie inside a wide gap, and make the real one narrower still.", "The ground state's values with spin–orbit coupling are our DFT code's without it, plus the changes that VASP finds in r²SCAN, since our DFT code can't add it with our PAW files that hold 4f electrons in the core."], "values": {"electron_mass_mₑ": 1.6, "electron_masses_by_direction_mₑ": {"in the ab plane": 1.5, "along c": 1.6}, "electron_density_of_states_mass_mₑ": 2.2, "effective_density_of_conduction_states_at_300_K_per_cm3": 8e+19, "conduction_bottom_at": "near k = (0.5, 0.5, 0.25)", "distance_to_the_next_conduction_band_eV": 0.0, "hole_mass_mₑ": 2.4, "hole_masses_by_direction_mₑ": {"in the ab plane": 1.7, "along c": 9.0}, "hole_density_of_states_mass_mₑ": 4.6, "effective_density_of_valence_states_at_300_K_per_cm3": 2.5e+20, "valence_top_at": "A", "distance_to_the_next_valence_band_eV": 0.0}, "structure": {"origin_choice": 2, "cell": {"a": 6.273, "c": 9.533}, "sites": [["Tl", "2a", 0.25, 0.25, 0.25], ["Pm", "2b", 0.25, 0.25, 0.75], ["Mo", "4d", 0.25, 0.75, 0], ["O", "16k", 0.0554, 0.6351, 0.1112]], "relaxed_in": "r²SCAN", "starting_structure": "a guess, made by putting other elements into another crystal's structure, and relaxing or resizing it with learned potentials"}, "ground_state": {"method": "r²SCAN", "program": "our DFT code", "energy_above_hull_meV_per_atom": 0, "magnetic_order_without_4f_moments": "none"}, "notes_on_the_results": {"notes": ["Two bands meet at the valence top, to within 5 meV."]}, "run_times": {"this_property": ["Our DFT code, r²SCAN single point with band energies, 6 runs (24 atoms, 36 k-points): from 7 s (bands at 24 k-points) to 42 s (bands at 320 k-points) on 16 vCPUs (Intel Xeon), summing to 2.5 min.", "Our DFT code, r²SCAN single point with band energies (24 atoms, 36 k-points, bands at 2 k-points): 13 s on 4 vCPUs (Intel Xeon).", "BoltzTraP2, band interpolation and Boltzmann transport (24 atoms, 12 bands, 313 irreducible k-points): 11 s on 4 vCPUs (AMD EPYC).", "Together these used 42 vCPU-minutes."]}}